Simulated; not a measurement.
{"material": "F-43m InAs(110) on F-43m InP(110)", "family": "junctions of semiconductors and insulators", "design": {"substrate": "InP", "film": "InAs", "fit": 1}, "method": "One abrupt interface between two stoichiometric slabs in vacuum, at 0 K, with the film strained to the substrate. Indices are on the axes of each space group's standard setting. Each crystal was relaxed beforehand in r²SCAN+rVV10 in VASP. The learned potential PET-MAD ranked its faces and endings, and with D3 chose the arrangement, and but for magnetic metals and some other magnets set the film's thinning and inner displacements and each slab's far face, which DFT holds as they are. r²SCAN+rVV10 in our DFT code (PAW, 480 eV, dipole correction) relaxed up to 6 Å on each side of the interface, and the same atoms of each slab alone, for up to three pairs of endings. The values are those of the pair with the highest work of separation less the cost of its two cuts, which is the potential's less what the bare slabs gain in DFT. Band edges are those of the unstrained bulk crystals in HSE06, plus any spin–orbit shift from r²SCAN in VASP, lined up by the atoms' potentials in each slab's middle, and followed to the interface along any field there.", "check_against_measurements": {"summary": "The valence offsets were compared with published measurements on 103 pairs, whatever face was measured, and the conduction offsets on 40, many of them derived from measured gaps. They were 0.91 and 0.93 eV off (root mean square). Half of the valence offsets were within 0.38 eV, but 19 missed by over 1 eV, and the worst by 3.9 eV. Sorted afterwards, those with a face that is said to be made neutral by a partly filled plane, or with a warning of a field, did no better than predicting no change, and those with a gap of over 6 eV were about 1.2 eV off. The work and the dipole are unchecked. About a fifth of the library was added after this comparison: most of its magnets, ordered alloys and semimetals, every crystal of over 24 atoms, and those with Pr, Nd or a noble gas.", "properties": {"valence offset": {"bar": "missed, with a mean error in a change of 0.92 eV, against a bar of 0.35 and 1.76 for predicting no change", "least_change_taken_as_resolved": "0.95 eV"}, "conduction offset": {"bar": "missed, with a mean error in a change of 0.70 eV, against a bar of 0.35 and 1.42 for predicting no change", "least_change_taken_as_resolved": "0.95 eV"}}}, "known_limit": "Our DFT code often warns that a k-mesh, which is shifted off Γ, lacks the crystal's symmetry. For 107 bulk crystals with that warning, the HSE06 gaps were within 0.1 eV of VASP's. Its effect on the slabs is untested.", "warnings": ["Nothing tests how far the two crystals would react in time, or whether this interface could be grown. Other faces, endings or oxygen contents can give very different values."], "caution": "Some of these results are doubtful; see the notes after them.", "substrate": {"formula": "InP", "space_group": "F-43m", "lattice_lengths_A": [5.886, 5.886, 5.886], "face": "(110)", "cells_in_the_ending": 1, "outer_planes_before_relaxing": "InP, InP at 2.1 Å", "on_the_relaxed_bare_face": "each element's outermost atom lies at a depth of 0.0 Å for P and 0.7 Å for In", "hse06_gap_eV": 1.38, "r2scan_rvv10_gap_without_spin_orbit_coupling_eV": 1.06, "spin_orbit_coupling_included": true, "bare_ionisation_energy_eV": 5.62, "bare_electron_affinity_eV": 4.24}, "film": {"formula": "InAs", "space_group": "F-43m", "lattice_lengths_A": [6.088, 6.088, 6.088], "face": "(110)", "cells_in_the_ending": 1, "outer_planes_before_relaxing": "InAs, InAs at 2.2 Å", "on_the_relaxed_bare_face": "each element's outermost atom lies at a depth of 0.0 Å for As and 0.8 Å for In", "note": "The lattice lengths are the unstrained crystal's, and the bare levels the strained film's.", "hse06_gap_eV": 0.29, "r2scan_rvv10_gap_without_spin_orbit_coupling_eV": 0.12, "spin_orbit_coupling_included": true, "bare_ionisation_energy_eV": 5.04, "bare_electron_affinity_eV": 4.75}, "fit": "1 cell of InAs(110) on 1 of InP(110), with [1-10] along [1-10], in 24.5 Å² and 44 atoms; the film is strained by −3.3% and −3.3% in the plane and +2.8% along its normal", "values": {"valence_offset_eV": 0.46, "conduction_offset_eV": -0.64, "work_of_separation_J_per_m2": 1.54, "shortest_distance_across_A": 2.54, "interface_dipole_eV": -0.12, "alignment": "straddling (type I), with the lower conduction edge in InAs and the higher valence edge in InAs"}, "standard_errors": {}, "definitions": {"valence_offset_eV": "The film's valence edge less the substrate's.", "conduction_offset_eV": "The film's conduction edge less the substrate's.", "work_of_separation_J_per_m2": "The energy to part the interface into two relaxed slabs, with the film still strained.", "shortest_distance_across_A": "The shortest distance between an atom of the substrate and one of the film.", "interface_dipole_eV": "How far joining raises the film's levels against the substrate's, from where a common vacuum level puts them."}, "search": ["the learned potential PET-MAD, with D3's dispersion, relaxed 32 placings, and has a work of separation of 1.54 J/m² for this one", "InP ends, before relaxing and in one cell of its face, in InP, InP at 2.1 Å", "InAs ends, before relaxing and in one cell of its face, in InAs, InAs at 2.2 Å"], "other_endings": [], "bonding": "shortest distance across 2.54 Å (In–P, the film's atom first); contacts within 1.17 times their covalent radii and 0.7 Å of both atoms' shortest: In–P 4.1 per nm² at 2.54 Å, As–In 4.1 per nm² at 2.61 Å", "structure": {"cell_A": [[4.162, 0.0, 0.0], [0.0, 5.886, 0.0], [0.0, 0.0, 60.48]], "symbols": "In P In P In P In P In P In P In P In P In P In P In P In As In As In As In As In As In As In As In As In As In As In As", "substrate_atoms": 22, "positions_from_the_learned_potential_A": [[4.16, 5.47, 8.14], [2.08, 4.23, 7.48], [2.08, 2.93, 9.7], [0.0, 1.47, 9.8], [0.0, 5.87, 11.89], [2.08, 4.38, 11.83], [2.08, 2.94, 13.94], [0.0, 1.47, 13.94], [0.0, 0.0, 16.02], [2.08, 4.41, 16.02], [2.08, 2.94, 18.1], [0.0, 1.47, 18.1], [0.0, 0.0, 20.18], [2.08, 4.41, 20.18], [2.08, 2.94, 22.26], [0.0, 1.47, 22.26], [4.16, 5.88, 24.33], [2.08, 4.41, 24.34], [2.07, 2.94, 26.42], [4.15, 1.47, 26.41], [4.15, 5.88, 28.48], [2.07, 4.42, 28.49], [2.06, 2.55, 52.25], [4.14, 1.23, 53.0], [4.14, 0.08, 50.6], [2.06, 4.42, 50.46], [2.06, 2.98, 48.26], [4.14, 1.44, 48.33], [4.14, 0.07, 46.09], [2.06, 4.41, 46.09], [2.06, 3.01, 43.87], [4.14, 1.47, 43.87], [4.14, 0.07, 41.66], [2.06, 4.41, 41.66], [2.06, 3.01, 39.45], [4.14, 1.47, 39.45], [4.14, 0.07, 37.24], [2.06, 4.41, 37.23], [2.06, 3.01, 35.03], [4.14, 1.48, 35.04], [4.15, 0.07, 32.84], [2.07, 4.42, 32.82], [2.07, 3.02, 30.61], [4.15, 1.47, 30.63]], "relaxed_positions_A": [[4.16, 5.47, 8.14], [2.08, 4.23, 7.48], [2.08, 2.93, 9.7], [0.0, 1.47, 9.8], [0.0, 5.87, 11.89], [2.08, 4.38, 11.83], [2.08, 2.94, 13.94], [0.0, 1.47, 13.94], [0.0, 0.0, 16.02], [2.08, 4.41, 16.02], [2.08, 2.94, 18.1], [0.0, 1.47, 18.1], [0.0, 0.0, 20.18], [2.08, 4.41, 20.18], [2.08, 2.94, 22.26], [0.0, 1.47, 22.26], [4.16, 5.88, 24.33], [2.08, 4.41, 24.34], [2.07, 2.94, 26.42], [4.15, 1.47, 26.41], [4.15, 5.88, 28.48], [2.07, 4.42, 28.49], [2.06, 2.55, 52.25], [4.14, 1.23, 53.0], [4.14, 0.08, 50.6], [2.06, 4.42, 50.46], [2.06, 2.98, 48.26], [4.14, 1.44, 48.33], [4.14, 0.07, 46.09], [2.06, 4.41, 46.09], [2.06, 3.01, 43.87], [4.14, 1.47, 43.87], [4.14, 0.07, 41.66], [2.06, 4.41, 41.66], [2.06, 3.01, 39.45], [4.14, 1.47, 39.45], [4.14, 0.07, 37.24], [2.06, 4.41, 37.23], [2.06, 3.01, 35.03], [4.14, 1.48, 35.04], [4.15, 0.07, 32.84], [2.07, 4.42, 32.82], [2.07, 3.02, 30.61], [4.15, 1.47, 30.63]], "largest_force_eV_per_A": 0.063}, "notes_on_the_results": {"warnings": ["r²SCAN all but closes InAs's gap, so its edges are less sure."]}, "run_times": ["structure search with the learned potential PET-MAD and D3 (44 atoms): 101 s on 16 vCPUs (Intel Xeon).", "r²SCAN+rVV10 potentials and edges of a bulk crystal in our DFT code, 2 runs (2 atoms): 4 to 13 s each on 16 vCPUs (AMD EPYC, Intel Xeon).", "HSE06 band edges of a bulk crystal in our DFT code, 2 runs (2 atoms): 6 to 19 s each on 16 vCPUs (AMD EPYC, Intel Xeon).", "r²SCAN+rVV10 relaxation of a slab in our DFT code, 3 runs (22 to 44 atoms): 32 to 38 s each on 16 vCPUs (AMD EPYC).", "r²SCAN+rVV10 single point of a slab in our DFT code, 3 runs (22 to 44 atoms): 10 to 54 s each on 16 vCPUs (AMD EPYC, Intel Xeon)."]}